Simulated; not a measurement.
{"formula": "La2PtSn4", "space_group": "Amm2", "property": "Bader charges", "method": {"name": "r²SCAN, with Bader's analysis of the density", "program": "our DFT code", "known_error": "In our tests on over 100 crystals, our DFT code's and VASP's mean charges of an element differed by 0.01 e in the median, and by about 0.3 e at most, in perchlorates, where our DFT code's match a calculation with all the electrons."}, "notes": ["Sites are numbered by element in the order of the structure's list, and are given only where an element's atoms differ by 0.05 e or more.", "A Bader charge is not an oxidation state: in a salt it's usually smaller, and in an alloy it also counts how the atoms share the space.", "Our own script averages the atoms' charges, and gives any maximum of the density on a bond between two like atoms of a non-metal or metalloid to those atoms.", "Electrons between the atoms, as in an electride, count as an atom's unless the density has a maximum there.", "The values leave out spin–orbit coupling."], "structure": {"cell": {"a": 4.553, "b": 4.551, "c": 18.544}, "sites": [["La", "2a", 0, 0, 0], ["La", "2b", 0.5, 0, 0.2153], ["Pt", "2a", 0, 0, 0.7903], ["Sn", "2a", 0, 0, 0.3683], ["Sn", "2a", 0, 0, 0.6496], ["Sn", "2b", 0.5, 0, 0.5535], ["Sn", "2b", 0.5, 0, 0.8675]], "relaxed_in": "r²SCAN", "starting_structure": "a guess, made by putting other elements into a structure that a learned potential had relaxed, and scaling its cell"}, "values": {"mean_charges_e": {"La": 1.49, "Pt": -1.46, "Sn": -0.38}, "charges_of_unlike_sites_e": {"La1": 1.41, "La2": 1.57, "Sn1": -0.08, "Sn2": -0.6, "Sn3": -0.75, "Sn4": -0.08}, "mean_basin_volumes_Å3": {"La": 24.2, "Pt": 26.2, "Sn": 29.4}}, "ground_state": {"method": "r²SCAN", "program": "our DFT code", "energy_above_hull_meV_per_atom": 18, "magnetic_order": "none"}, "notes_on_the_results": {"notes": ["The remaining notes are on the crystal's structure and ground state.", "The crystal lies 18 meV per atom above another structure of this formula, one built by analogy in space group Pnma."]}, "run_times": {"this_property": ["Our DFT code, r²SCAN single point with Bader charges (7 atoms, 540 k-points): 60 s on 4 vCPUs (AMD EPYC)."]}}